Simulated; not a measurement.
{"material": "amorphous Si₅₉Ta₃₆Sr₅ oxynitride with 22% N", "family": "silicate, aluminate and oxynitride glasses", "design": {"Al": 0, "Mg": 0, "Sr": 5, "La": 0, "Y": 0, "Sc": 0, "Ta": 36, "Ti": 0, "nitrogen": 22}, "nominal_atomic_percent": {"Si": 20.21, "Ta": 12.33, "Sr": 1.71, "O": 51.28, "N": 14.46}, "method": "One small cell of this glass, which a learned potential quenched from the melt. r²SCAN in the DFT code relaxed the atoms without spin, in a cell whose volume the potential had set, and HSE06 was run on the result. A gap lies between a cell's highest filled and lowest empty levels at Γ, so tail and defect states count. The formation energy is from the elements' crystals and O₂ and N₂ molecules, with no correction. The quench is many orders of magnitude faster than any real melt's, and the glass has no hydrogen or pores, so a deposited film may be denser or lighter. This composition may crystallise, unmix or lose nitrogen when it is really melted.", "check_against_measurements": "None of these values has been checked against measurements.", "atoms_in_the_cell": {"N": 12, "O": 42, "Si": 17, "Sr": 1, "Ta": 10}, "shows_crystalline_order": false, "formation_energy_ev_per_atom": -2.427, "r2scan_gap_ev": 2.675, "hse06_gap_ev": 3.557, "relaxation": {"converged": true, "steps": 9, "energy_change_ev": -0.382, "largest_force_left_ev_per_angstrom": 0.032}, "structure_from_the_learned_potential": {"cubic_cell_side_angstrom": 10.634, "positions_angstrom": {"N": [[1.468, 5.391, 10.31], [9.129, 2.643, 1.308], [6.076, 3.047, 0.979], [9.096, 8.762, 7.619], [9.784, 7.734, 10.489], [9.25, 7.862, 4.92], [0.255, 8.742, 2.772], [3.413, 5.386, 6.765], [5.882, 3.869, 8.775], [7.791, 9.106, 2.044], [10.322, 2.986, 9.407], [4.276, 9.42, 9.872]], "O": [[5.027, 4.938, 3.979], [1.361, 7.673, 5.198], [7.718, 10.032, 5.643], [4.174, 2.492, 3.745], [0.759, 3.817, 6.367], [7.491, 1.519, 7.145], [3.652, 4.037, 10.345], [4.363, 7.988, 7.221], [3.073, 9.087, 2.61], [3.111, 4.656, 2.168], [5.493, 0.995, 5.679], [8.969, 6.453, 2.662], [9.12, 2.712, 5.462], [10.479, 9.894, 5.395], [1.81, 7.531, 8.077], [3.251, 2.389, 6.169], [0.224, 3.047, 3.651], [2.97, 0.486, 0.78], [4.96, 1.412, 9.778], [9.842, 5.193, 4.842], [4.64, 6.503, 9.286], [2.515, 4.315, 4.67], [3.878, 7.994, 4.856], [3.416, 0.043, 4.701], [2.37, 3.769, 8.119], [1.708, 8.482, 0.268], [8.411, 3.962, 7.552], [0.146, 0.388, 0.886], [7.318, 6.2, 8.067], [1.483, 3.064, 1.048], [5.538, 9.416, 3.605], [5.541, 10.595, 1.278], [7.418, 3.89, 3.372], [6.102, 9.778, 7.558], [1.357, 0.728, 3.005], [7.065, 8.205, 9.706], [7.638, 2.039, 9.763], [7.325, 5.989, 4.733], [10.189, 6.056, 8.512], [6.574, 3.633, 5.773], [7.087, 0.88, 3.091], [8.206, 4.521, 10.045]], "Si": [[6.518, 10.099, 2.447], [2.525, 3.888, 6.296], [2.426, 4.338, 0.716], [7.402, 4.675, 8.623], [0.195, 8.556, 4.468], [6.073, 2.567, 10.007], [6.503, 4.588, 4.478], [9.112, 9.218, 6.023], [3.918, 9.323, 3.934], [4.424, 0.191, 0.11], [4.068, 1.495, 5.069], [8.885, 2.987, 10.272], [10.354, 3.676, 5.03], [8.888, 6.35, 4.289], [3.68, 4.079, 3.579], [7.882, 2.909, 6.459], [6.647, 0.279, 6.567]], "Sr": [[6.233, 7.952, 5.585]], "Ta": [[1.651, 9.953, 1.621], [8.635, 7.511, 8.854], [9.3, 8.114, 1.77], [5.332, 8.402, 8.869], [2.829, 7.211, 6.411], [7.362, 2.501, 2.139], [0.97, 7.203, 9.778], [0.548, 4.349, 8.617], [0.332, 1.995, 2.005], [4.159, 4.82, 8.702]]}}, "structure_relaxed_by_dft": {"cubic_cell_side_angstrom": 10.634, "positions_angstrom": {"N": [[1.538, 5.419, 10.314], [9.105, 2.637, 1.309], [6.124, 2.936, 0.984], [9.025, 8.675, 7.601], [9.801, 7.712, 10.519], [9.242, 7.864, 4.876], [0.23, 8.793, 2.754], [3.339, 5.403, 6.802], [5.859, 3.862, 8.813], [7.765, 8.967, 2.031], [10.324, 3.06, 9.439], [4.236, 9.407, 9.744]], "O": [[5.014, 4.993, 4.065], [1.326, 7.665, 5.198], [7.727, 10.031, 5.617], [4.226, 2.535, 3.749], [0.782, 3.768, 6.38], [7.478, 1.499, 7.152], [3.707, 4.013, 10.415], [4.356, 7.948, 7.174], [3.026, 9.171, 2.607], [3.157, 4.7, 2.195], [5.543, 1.003, 5.616], [9.032, 6.345, 2.7], [9.115, 2.699, 5.512], [10.474, 9.875, 5.425], [1.779, 7.567, 8.047], [3.317, 2.414, 6.182], [0.173, 3.049, 3.655], [2.98, 0.452, 0.704], [4.999, 1.357, 9.728], [9.834, 5.179, 4.937], [4.619, 6.484, 9.263], [2.512, 4.296, 4.678], [3.827, 8.043, 4.836], [3.424, 0.096, 4.683], [2.411, 3.71, 8.158], [1.738, 8.494, 0.257], [8.363, 3.951, 7.607], [0.194, 0.478, 0.82], [7.294, 6.21, 8.131], [1.535, 3.093, 1.067], [5.514, 9.425, 3.57], [5.545, 10.473, 1.185], [7.414, 3.955, 3.396], [6.082, 9.77, 7.519], [1.371, 0.785, 2.962], [7.046, 8.298, 9.7], [7.669, 2.076, 9.682], [7.324, 6.007, 4.809], [10.231, 6.036, 8.541], [6.568, 3.632, 5.796], [7.144, 0.791, 2.967], [8.174, 4.574, 10.088]], "Si": [[6.522, 10.024, 2.382], [2.526, 3.878, 6.321], [2.469, 4.377, 0.747], [7.368, 4.69, 8.67], [0.187, 8.567, 4.445], [6.096, 2.514, 9.991], [6.507, 4.614, 4.517], [9.1, 9.188, 6.014], [3.893, 9.367, 3.911], [4.428, 0.141, 0.048], [4.102, 1.523, 5.063], [8.86, 3.04, 10.29], [10.346, 3.657, 5.06], [8.89, 6.321, 4.32], [3.696, 4.104, 3.612], [7.864, 2.905, 6.498], [6.652, 0.267, 6.541]], "Sr": [[6.172, 7.987, 5.499]], "Ta": [[1.619, 10.021, 1.592], [8.588, 7.512, 8.922], [9.314, 8.029, 1.802], [5.332, 8.386, 8.821], [2.794, 7.238, 6.424], [7.379, 2.507, 2.204], [0.997, 7.237, 9.786], [0.572, 4.376, 8.618], [0.333, 2.032, 1.976], [4.132, 4.801, 8.756]]}}, "run_times": ["a learned potential's quench at 7 K/ps in LAMMPS, 4 melts to a run, 4 runs (397 to 402 atoms): 2,907 to 3,449 s each on 4 vCPUs (AMD EPYC, Intel Xeon).", "a learned potential's quench of 6 small cells in LAMMPS (82 atoms): 190 s on 4 vCPUs (AMD EPYC).", "r²SCAN relaxation, 6 runs (81 to 82 atoms): 50 to 125 s each on 16 vCPUs (Intel Xeon).", "r²SCAN single point, 6 runs (81 to 82 atoms): 7 to 15 s each on 16 vCPUs (Intel Xeon).", "HSE06 single point, 6 runs (81 to 82 atoms): 20 to 38 s each on 16 vCPUs (Intel Xeon)."]}